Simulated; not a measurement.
{"reaction": "PtF6 + Al(CH3)3 → Pt(CH3)F5 + Al(CH3)2F", "what": "Exchange of ligands in the gas: F on Pt changes places with CH3 on the Al of Al(CH3)3.", "about": "One reaction of two uncharged molecules in the gas. The first is a precursor for atomic layer or chemical vapour deposition, a fragment of one or the product of its earlier exchanges, and the other a co-reactant, etchant, by-product or radical that it may meet. Such reactions run where doses overlap, and are only analogues of those on a surface. The reaction was listed by rule, so the same pair may react faster in another way, and its molecules may never have been made. Each is taken as a monomer, though some, such as BH3 and many of Al's, dimerise. Formulas show which atoms are joined, and no multiple bonds.", "method": {"program": "PySCF 2.15.1, in Gaussian basis sets with density fitting. Elements beyond Kr have scalar-relativistic core potentials, and lighter ones no relativity.", "search": "The learned potential OrbMol-v2 searched each molecule's shapes, conformers and spins. It sought the path from random guesses with the bonds half made, and by drawing the free molecules together, and followed each saddle down on both sides. Isomers of one complex are taken to interconvert freely.", "structures": "The lowest few forms of each molecule and the lowest path's saddles were relaxed in ωB97X-D3(BJ), in def2-TZVP with def2-SVP on C and H. So were that path's intermediates, and the reactants' complex and the deepest one where the potential binds them by over 34 kJ/mol, in one whole spin. That functional also gave the harmonic vibrations (by finite differences), the dipoles, the Mayer bond orders and the Hirshfeld charges, whose free atoms are spherical, spin-restricted Hartree–Fock ones.", "energies": "Single points on those structures in def2-TZVPD, with no counterpoise correction. ωB97M-V is the main method, and each molecule has the spin that is lowest in it. Open shells are unrestricted, and so is a singlet saddle, pair's complex or molecule with a partly filled d shell, where ωB97X-D3(BJ) finds that lower. Those states were tested for stability only in that functional, from which the others start. The d⁰ molecules of Cr, Ru and Os were tested too, unless a doubt says otherwise, but are taken as open shells only where all four functionals prefer that by 8 kJ/mol or more, since exact exchange favours it. Other singlet molecules are restricted and untested. r²SCAN has no exact exchange, and usually puts barriers too low. Spin–orbit coupling is left out, but for the levels of free O, OH and halogen atoms, which are from separate first-order PBE0 runs in our DFT code.", "CCSD(T)": "On restricted Hartree–Fock orbitals with a frozen core, in def2-TZVPP, plus MP2's change on going to def2-QZVPP. It isn't extrapolated to a complete basis. Transition metals' outer s and p shells, and the d shells of Ga to Br and In to I, are correlated in these valence bases with no counterpoise correction, which overbinds their saddles and complexes (by up to 26 kJ/mol, or 39%, in a few tests in MP2).", "thermal_terms": "Ideal gases at 1 bar, of rigid rotors with unscaled harmonic vibrations, each in one conformer. The entropy of modes under about 100 cm⁻¹ is damped by Grimme's formula. All the methods share these terms."}, "known_errors": ["Against measurements on small molecules, ωB97M-V missed three of our five marks. Its reaction enthalpies are off by 7 kJ/mol on average (8%) in 27 cases with no transition metal, which passed, and by 20 (24%) in 14 with one, which missed. Its 16 rates of abstraction are off threefold on average, which passed. Its 12 other rates are off twentyfold, and their changes between like cases by 106%, which missed. The worst are its only two of transition metals: Ti(NMe2)4 with NH3 is ten million times too slow, for no known reason, and Fe(CO)4 with H2, which changes spin, 20,000 times too fast. Its 20 activation energies are off by 7 kJ/mol (42%), which missed. In that order CCSD(T), which lacks that Ti case, is off by 6%, 16%, elevenfold, eightfold and 21%. Four more cases have no calculated rate. Nearly all the rates are of silanes and germanes, and none is of Mo, W, Ru, Rh or Ir, nor of an exchange between centres, a silylation, an addition to an oxo or a transfer of O.", "In 47 random cases with a rate, most of them small, a separate search from other random starts gave one over ten times higher in 1 (2%), by 300,000 times, and over ten times lower in 2.", "DFT refines only the potential's lowest saddle for a stage, unless that fails. "], "caution": "Some of these results are doubtful; see the notes after them.", "molecules": {"PtF6": {"spin": "triplet", "other_spins_over_it_kJ_mol": {"singlet, as one determinant that mixes spins (⟨S²⟩ is 1.00 in ωB97M-V), so the pure spin's gap can be twice this": {"ωB97M-V": 18.5, "PW6B95-D3(BJ)": 15.6, "PBE0-D3(BJ)": 16.4, "r²SCAN-D4": 15.9}}, "reacting_bonds": ["Pt–F 1.82 Å, order 0.93"], "charges_e": ["Pt +1.05"], "dipole_D": 0.0, "symmetry_number": 24}, "Al(CH3)3": {"spin": "singlet", "reacting_bonds": ["Al–C 1.96 Å, order 1.05"], "dipole_D": 0.01, "symmetry_number": 6}, "Pt(CH3)F5": {"spin": "triplet", "reacting_bonds": ["Pt–C 2.07 Å, order 0.87"], "charges_e": ["Pt +0.90"], "dipole_D": 4.51, "symmetry_number": 1}, "Al(CH3)2F": {"spin": "singlet", "reacting_bonds": ["Al–F 1.67 Å, order 1.06"], "charges_e": ["Al +0.65"], "dipole_D": 1.97, "symmetry_number": 2}}, "reaction_enthalpy_at_298_K_kJ_mol": {"ωB97M-V": -314.6, "PW6B95-D3(BJ)": -307.1, "PBE0-D3(BJ)": -293.2, "r²SCAN-D4": -273.4, "CCSD(T)": -309.2, "range": "41.2 kJ/mol, 14% of their mean size", "signs": "agree"}, "of_which_zero_point_kJ_mol": 1.9, "reaction_entropy_at_298_K_J_mol_K": 45.1, "ωB97M-V_reaction_free_energy_at_1_bar_kJ_mol": {"100 °C": -331.3, "200 °C": -335.6, "300 °C": -339.9, "400 °C": -344.1}, "paths": [{"whole_spin": "triplet", "tries": 240, "path": "None was found, which doesn't show that the reaction is slow.", "lowest_complexes_found": [{"what": "the products' complex", "enthalpy_over_the_free_reactants_at_298_K_kJ_mol": {"ωB97M-V": -643.8, "PW6B95-D3(BJ)": -620.1, "PBE0-D3(BJ)": -588.3, "r²SCAN-D4": -551.9, "range": "91.9 kJ/mol, 15% of their mean size", "signs": "agree"}, "entropy_at_298_K_J_mol_K": -129.6, "parting": ["Pt–F 3.94 Å, order 0.00", "Al–C 3.48 Å, order 0.00"], "forming": ["Pt–C 2.04 Å, order 0.94", "Al–F 1.65 Å, order 1.12"], "other_bonds_between_the_two": ["F–Al 1.86 Å, order 0.57", "F–Al 1.84 Å, order 0.60"], "charge_on_the_first_reactants_atoms_e": -0.53, "spin_on_them": 0.88}, {"what": "the reactants' complex", "enthalpy_over_the_free_reactants_at_298_K_kJ_mol": {"ωB97M-V": -479.0, "PW6B95-D3(BJ)": -446.4, "PBE0-D3(BJ)": -412.5, "r²SCAN-D4": -358.3, "range": "120.7 kJ/mol, 28% of their mean size", "signs": "agree"}, "entropy_at_298_K_J_mol_K": -138.4, "parting": ["Pt–F 2.16 Å, order 0.24", "Al–C 2.43 Å, order 0.51"], "forming": ["Pt–C 3.85 Å, order 0.00", "Al–F 1.74 Å, order 0.82"], "other_bonds_between_the_two": ["F–Al 1.74 Å, order 0.82"], "charge_on_the_first_reactants_atoms_e": -0.72, "spin_on_them": 0.05}]}], "doubts": ["An open 5d shell has strong spin–orbit coupling, which is left out, and can move these energies by tens of kJ/mol.", "Some of these results are doubtful; see the notes after them."], "notes_on_the_results": {"caution": ["No singlet minimum was found for Pt(CH3)F5. In ωB97X-D3(BJ) every such start rearranged, the best to a form at least 184 kJ/mol lower, in which a new C–F bond has formed and a ligand has left the Pt. So the values below are for a high-lying triplet, and not for what the pair would really form."], "doubts": ["CCSD(T) is unsure for Pt(CH3)F5, whose T1 diagnostic is 0.070.", "In ωB97X-D3(BJ) Pt(CH3)F5 has a singlet form at least 184 kJ/mol lower, in which a new C–F bond has formed and a ligand has left the Pt, so it may not last.", "At 100 °C and 1 bar a complex's free energy in ωB97M-V is 264 kJ/mol under both the free reactants' and the products'. So once collisions have cooled it the pair can be held there."]}, "run_times": ["search over shapes, conformers and spins, with the learned potential OrbMol-v2, 4 runs (7 to 13 atoms): 19 to 55 s each on 4 vCPUs (AMD EPYC, Intel Xeon).", "ωB97X-D3(BJ) relaxations and vibrations, and single points in four functionals, in PySCF (7 atoms): 4,288 s on 16 vCPUs (AMD EPYC).", "ωB97X-D3(BJ) relaxations and vibrations, and single points in four functionals, in PySCF, 2 runs (10 to 13 atoms): 127 to 320 s each on 4 vCPUs (AMD EPYC).", "ωB97X-D3(BJ) relaxations and vibrations, and single points in four functionals, in PySCF (10 atoms): 2,909 s on 8 vCPUs (Intel Xeon).", "search for a reaction's path, with the learned potential OrbMol-v2, 2 runs (20 atoms): 900 to 1,463 s each on 16 vCPUs (AMD EPYC).", "ωB97X-D3(BJ) relaxation of a complex, its vibrations, and single points in four functionals, in PySCF, 2 runs (20 atoms): 2,888 to 3,319 s each on 16 vCPUs (AMD EPYC).", "CCSD(T) in a triple-zeta basis, and MP2 in that and a quadruple-zeta one, in PySCF (7 atoms): 3,444 s on 16 vCPUs (AMD EPYC).", "CCSD(T) in a triple-zeta basis, and MP2 in that and a quadruple-zeta one, in PySCF, 2 runs (10 to 13 atoms): 176 to 398 s each on 8 vCPUs (AMD EPYC).", "CCSD(T) in a triple-zeta basis, and MP2 in that and a quadruple-zeta one, in PySCF (10 atoms): 12,559 s on 32 vCPUs (AMD EPYC)."]}